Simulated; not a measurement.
{"material": "I4/m Nb₅Te₄(100) on P2₁/c As₂Se₃(010)", "family": "metals on semiconductors and insulators", "design": {"substrate": "As2Se3", "film": "Nb5Te4", "fit": 1}, "method": "One abrupt interface between two stoichiometric slabs in vacuum, at 0 K, with the film strained to the substrate. Indices are on the axes of each space group's standard setting. Each crystal was relaxed beforehand in r²SCAN+rVV10 in VASP. The learned potential PET-MAD ranked its faces and endings, and with D3 chose the arrangement, and but for magnetic metals and some other magnets set the film's thinning and inner displacements and each slab's far face, which DFT holds as they are. r²SCAN+rVV10 in our DFT code (PAW, 480 eV, dipole correction) relaxed up to 6 Å on each side of the interface, and the same atoms of each slab alone, for up to three pairs of endings. The values are those of the pair with the highest work of separation less the cost of its two cuts, which is the potential's less what the bare slabs gain in DFT. Band edges are those of the unstrained bulk crystals in HSE06, plus any spin–orbit shift from r²SCAN in VASP, lined up by the atoms' potentials in each slab's middle, and followed to the interface along any field there.", "check_against_measurements": {"summary": "The barriers were compared with published measurements on 249 pairs, whatever face was measured and with a pair's two barriers related by its measured gap, and were 0.45 eV off for electrons and 0.53 for holes (root mean square), with the largest misses on wide gaps. Their differences between two substrates under one metal beat predicting none, though for electrons only narrowly without the gaps of over 5 eV, but those between two metals on one substrate didn't: they were 0.44 eV off against 0.38, though 70% of those measured at 0.2 eV or more had the right sign. The works were compared with those of 62 pairs, mostly from liquid drops on ceramics or glass and then raised by 28% (the median by which the solid metals' calculated surface energies exceed their liquids' measured surface tensions), and were 0.76 J/m² too high on average, most of all on nitrides, SiC and diamond, and their differences were worse than predicting none (1.04 against 0.54 J/m²). The dipole is unchecked. Where two metals' barriers were calculated to differ by 0.65 eV or more, the measured difference was typically a third of that, so a ranking of metals is the calculation's, and may not hold in real contacts. The 25 electron barriers that were calculated at 0.6 eV or less, with 1.5 eV or more for holes, were 0.5 eV too low on average. About a fifth of the library was added after this comparison: most of its magnets, ordered alloys and semimetals, every crystal of over 24 atoms, and those with Pr, Nd or a noble gas. Eleven electron barriers with those metals, seven of them Cr's, were then 0.77 eV off, or 0.43 without Cr on BN, which was 2.2 eV too low. Three more were stopped unfinished.", "properties": {"electron barrier": {"bar": "missed, with an error in a change of substrate of 0.63 eV, against a bar of 0.40 and 1.31 for predicting no change", "least_change_taken_as_resolved": "0.65 eV"}, "hole barrier": {"bar": "missed, with an error in a change of substrate of 0.80 eV, against a bar of 0.40 and 1.71 for predicting no change", "least_change_taken_as_resolved": "0.8 eV"}}, "failed": {"a barrier's change between two metals on one substrate": "an error of 0.44 eV, against a bar of 0.40 and 0.38 for predicting no change", "work of separation": "an error in a change of 1.04 J/m², against a bar of 0.45 and 0.54 for predicting no change"}}, "known_limit": "Against measurements of liquid metals on crystals with a gap, this method's works of separation did worse than predicting no change. They are those of ideal, clean faces, and can be many times the measured ones, above all on diamond, SiC and nitrides.", "warnings": ["Nothing tests how far the two crystals would react in time, or whether this interface could be grown. Other faces, endings or oxygen contents can give very different values."], "substrate": {"formula": "As2Se3", "space_group": "P2_1/c", "lattice_lengths_A": [4.306, 9.982, 12.828], "face": "(010)", "cells_in_the_ending": 1, "outer_planes_before_relaxing": "Se₂, As₂Se at 1.0 Å, As₂Se at 2.2 Å, Se₂ at 3.0 Å", "on_the_relaxed_bare_face": "each element's outermost atom lies at a depth of 0.0 Å for Se and 0.8 Å for As", "hse06_gap_eV": 1.96, "r2scan_rvv10_gap_without_spin_orbit_coupling_eV": 1.47, "spin_orbit_coupling_included": true, "bare_ionisation_energy_eV": 5.66, "bare_electron_affinity_eV": 3.69}, "film": {"formula": "Nb5Te4", "space_group": "I4/m", "lattice_lengths_A": [10.336, 10.336, 3.685], "face": "(100)", "cells_in_the_ending": 1, "outer_planes_before_relaxing": "Te, Nb at 1.0 Å, Nb at 1.7 Å, Te at 2.3 Å", "on_the_relaxed_bare_face": "each element's outermost atom lies at a depth of 0.0 Å for Te and 1.6 Å for Nb", "note": "The lattice lengths are the unstrained crystal's, and the bare levels the strained film's.", "bare_work_function_eV": 4.01}, "fit": "4 cells of Nb₅Te₄(100) on 3 of As₂Se₃(010), with [012] along [001], in 156.6 Å² and 258 atoms; the film is strained by +1.8% and +1.0% in the plane and −1.6% along its normal", "values": {"electron_barrier_eV": 0.62, "hole_barrier_eV": 1.35, "work_of_separation_J_per_m2": 0.16, "shortest_distance_across_A": 2.84, "interface_dipole_eV": -0.31}, "standard_errors": {}, "definitions": {"electron_barrier_eV": "The substrate's conduction edge less the Fermi level.", "hole_barrier_eV": "The Fermi level less the substrate's valence edge.", "work_of_separation_J_per_m2": "The energy to part the interface into two relaxed slabs, with the film still strained.", "shortest_distance_across_A": "The shortest distance between an atom of the substrate and one of the film.", "interface_dipole_eV": "How far joining raises the film's levels against the substrate's, from where a common vacuum level puts them."}, "search": ["the learned potential PET-MAD, with D3's dispersion, relaxed 32 placings, and has a work of separation of 0.24 J/m² for this one", "As₂Se₃ ends, before relaxing and in one cell of its face, in Se₂, As₂Se at 1.0 Å, As₂Se at 2.2 Å, Se₂ at 3.0 Å", "Nb₅Te₄ ends, before relaxing and in one cell of its face, in Te, Nb at 1.0 Å, Nb at 1.7 Å, Te at 2.3 Å"], "other_endings": [], "bonding": "shortest distance across 2.84 Å (Nb–Se, the film's atom first); contacts within 1.17 times their covalent radii and 0.7 Å of both atoms' shortest: Nb–Se 1.3 per nm² at 2.84–2.98 Å", "structure": {"cell_A": [[4.197, 12.122, 0.0], [-12.919, 0.0, 0.0], [0.0, 0.0, 56.0]], "symbols": "Se Se As As Se Se As As Se Se Se Se As As Se Se As As Se Se Se Se As As Se Se As As Se Se Se Se As As Se Se As As Se Se Se Se As As Se Se As As Se Se Se Se As As Se Se As As Se Se Se Se As As Se Se As As Se Se Se Se As As Se Se As As Se Se Se Se As As Se Se As As Se Se Se Se As As Se Se As As Se Se Se Se As As Se Se As As Se Se Se Se As As Se Se As As Se Se Se Se As As Se Se As As Se Se Se Se As As Se Se As As Se Se Se Se As As Se Se As As Se Se Te Nb Nb Te Nb Te Nb Nb Te Te Nb Nb Te Nb Te Nb Nb Te Te Nb Nb Te Nb Te Nb Nb Te Te Nb Nb Te Nb Te Nb Nb Te Te Nb Nb Te Nb Te Nb Nb Te Te Nb Nb Te Nb Te Nb Nb Te Te Nb Nb Te Nb Te Nb Nb Te Te Nb Nb Te Nb Te Nb Nb Te Te Nb Nb Te Nb Te Nb Nb Te Te Nb Nb Te Nb Te Nb Nb Te Te Nb Nb Te Nb Te Nb Nb Te Te Nb Nb Te Nb Te Nb Nb Te", "substrate_atoms": 150, "positions_from_the_learned_potential_A": [[-6.3, 10.37, 7.25], [-6.23, 4.96, 7.41], [-4.76, 12.05, 8.1], [-4.67, 3.3, 8.25], [-8.28, 7.64, 8.3], [-6.08, 1.57, 9.24], [-6.87, 9.35, 9.34], [-6.87, 6.02, 9.46], [-8.44, 11.0, 10.16], [-8.4, 4.33, 10.34], [-4.49, 7.92, 12.24], [-4.44, 1.18, 12.52], [-6.0, 6.2, 13.09], [-6.0, 2.86, 13.3], [-6.81, 10.65, 13.35], [-4.6, 4.59, 14.31], [-8.21, 8.92, 14.36], [-8.1, 0.13, 14.58], [-6.64, 7.25, 15.14], [-6.59, 1.86, 15.42], [-6.44, 10.26, 17.23], [-6.39, 4.88, 17.51], [-4.93, 11.99, 18.08], [-4.82, 3.2, 18.29], [-8.43, 7.53, 18.34], [-6.22, 1.47, 19.3], [-7.02, 9.26, 19.35], [-7.03, 5.93, 19.57], [-8.59, 10.94, 20.13], [-8.54, 4.2, 20.41], [-4.49, 7.92, 22.22], [-4.44, 1.18, 22.5], [-6.0, 6.2, 23.07], [-6.0, 2.86, 23.29], [-6.81, 10.65, 23.33], [-4.6, 4.59, 24.29], [-8.21, 8.92, 24.34], [-8.1, 0.13, 24.56], [-6.64, 7.25, 25.12], [-6.59, 1.86, 25.4], [-6.05, 10.63, 27.39], [-6.65, 4.89, 27.36], [-8.85, 0.01, 28.72], [-4.92, 3.29, 27.88], [-8.33, 7.71, 28.28], [-6.0, 1.66, 29.35], [-6.95, 9.43, 29.26], [-6.8, 6.11, 29.42], [-8.56, 11.11, 29.9], [-8.23, 4.58, 30.72], [-1.99, 10.37, 7.25], [-1.93, 4.96, 7.41], [-0.45, 12.05, 8.1], [-0.37, 3.3, 8.25], [-3.98, 7.64, 8.3], [-1.77, 1.57, 9.24], [-2.56, 9.35, 9.34], [-2.56, 6.02, 9.46], [-4.14, 11.0, 10.16], [-4.09, 4.33, 10.34], [-0.18, 7.92, 12.24], [-0.13, 1.18, 12.52], [-1.69, 6.2, 13.09], [-1.7, 2.86, 13.3], [-2.5, 10.65, 13.35], [-0.29, 4.59, 14.31], [-3.91, 8.92, 14.36], [-3.79, 0.13, 14.58], [-2.34, 7.25, 15.14], [-2.28, 1.86, 15.42], [-2.13, 10.26, 17.23], [-2.08, 4.88, 17.51], [-0.63, 11.99, 18.08], [-0.51, 3.2, 18.29], [-4.12, 7.53, 18.34], [-1.91, 1.47, 19.3], [-2.72, 9.26, 19.35], [-2.72, 5.93, 19.57], [-4.29, 10.94, 20.13], [-4.23, 4.2, 20.41], [-0.18, 7.92, 22.22], [-0.13, 1.18, 22.5], [-1.69, 6.2, 23.07], [-1.7, 2.86, 23.29], [-2.5, 10.65, 23.33], [-0.29, 4.59, 24.29], [-3.91, 8.92, 24.34], [-3.79, 0.13, 24.56], [-2.34, 7.25, 25.12], [-2.28, 1.86, 25.4], [-2.03, 10.43, 27.46], [-1.65, 4.97, 27.47], [-0.44, 12.11, 28.24], [-0.26, 3.32, 28.52], [-3.9, 7.72, 28.32], [-1.88, 1.64, 29.17], [-2.38, 9.24, 29.5], [-2.6, 6.0, 29.43], [-3.79, 10.86, 30.69], [-4.28, 4.35, 29.91], [2.31, 10.37, 7.25], [-10.54, 4.96, 7.41], [3.85, 12.05, 8.1], [-8.98, 3.3, 8.25], [0.33, 7.64, 8.3], [-10.39, 1.57, 9.24], [1.75, 9.35, 9.34], [1.75, 6.02, 9.46], [0.17, 11.0, 10.16], [0.22, 4.33, 10.34], [-8.8, 7.92, 12.24], [-8.74, 1.18, 12.52], [-10.3, 6.2, 13.09], [-10.31, 2.86, 13.3], [1.81, 10.65, 13.35], [-8.91, 4.59, 14.31], [0.4, 8.92, 14.36], [-12.4, 0.13, 14.58], [1.97, 7.25, 15.14], [-10.89, 1.86, 15.42], [2.17, 10.26, 17.23], [-10.69, 4.88, 17.51], [3.68, 11.99, 18.08], [-9.12, 3.2, 18.29], [0.18, 7.53, 18.34], [-10.53, 1.47, 19.3], [1.59, 9.26, 19.35], [1.58, 5.93, 19.57], [0.02, 10.94, 20.13], [0.07, 4.2, 20.41], [-8.8, 7.92, 22.22], [-8.74, 1.18, 22.5], [-10.3, 6.2, 23.07], [-10.31, 2.86, 23.29], [1.81, 10.65, 23.33], [-8.91, 4.59, 24.29], [0.4, 8.92, 24.34], [-12.4, 0.13, 24.56], [1.97, 7.25, 25.12], [-10.89, 1.86, 25.4], [2.16, 10.4, 27.21], [-10.44, 4.88, 27.78], [-0.52, 0.05, 27.88], [-8.89, 3.29, 28.81], [0.42, 7.64, 28.47], [-10.24, 1.55, 30.0], [1.8, 9.43, 29.39], [1.88, 6.14, 29.71], [0.22, 11.06, 30.31], [0.27, 4.55, 30.68], [-12.14, 1.86, 48.75], [-3.82, 5.44, 47.21], [-10.36, 0.83, 46.67], [-6.52, 5.8, 46.18], [-4.24, 7.44, 45.27], [-10.39, 3.1, 44.9], [-4.73, 4.79, 44.18], [-10.69, 0.59, 43.51], [-6.92, 3.29, 43.27], [-4.75, 7.06, 42.46], [-9.51, 3.73, 42.22], [-4.77, 2.55, 41.54], [-9.83, 1.19, 40.94], [-7.43, 2.9, 40.31], [-5.04, 4.62, 39.68], [-10.1, 3.27, 39.08], [-5.36, 2.09, 38.41], [-12.17, 1.84, 37.96], [-7.96, 2.49, 37.38], [-4.33, 5.42, 36.95], [-9.95, 0.82, 36.16], [-6.97, 5.46, 35.69], [-2.02, 4.22, 35.31], [-7.74, 0.42, 34.31], [-4.59, 5.23, 34.28], [-10.47, 0.41, 33.51], [-2.76, 3.85, 32.56], [-1.4, 4.89, 48.75], [-6.0, 8.47, 47.21], [0.38, 3.86, 46.67], [-8.7, 8.83, 46.18], [-6.42, 10.47, 45.27], [0.34, 6.13, 44.9], [-6.91, 7.82, 44.18], [0.05, 3.62, 43.51], [-9.1, 6.32, 43.27], [-6.93, 10.09, 42.46], [1.23, 6.76, 42.22], [-6.95, 5.58, 41.54], [0.91, 4.22, 40.94], [-9.61, 5.93, 40.31], [-7.22, 7.66, 39.68], [0.64, 6.3, 39.08], [-7.54, 5.12, 38.41], [-1.63, 4.71, 38.1], [-10.14, 5.58, 37.39], [-6.25, 7.98, 36.98], [0.57, 4.3, 36.25], [-8.86, 8.73, 35.73], [-4.09, 7.78, 35.12], [-10.28, 3.22, 34.34], [-6.58, 7.72, 34.18], [-0.06, 3.95, 33.37], [-4.46, 7.32, 32.27], [-3.58, 7.92, 48.75], [-8.18, 11.5, 47.21], [-1.8, 6.89, 46.67], [2.04, 11.86, 46.18], [0.12, 1.37, 45.27], [-1.84, 9.16, 44.9], [-9.09, 10.85, 44.18], [-2.13, 6.65, 43.51], [1.64, 9.35, 43.27], [-0.39, 1.0, 42.46], [-0.95, 9.79, 42.22], [-9.14, 8.61, 41.54], [-1.27, 7.25, 40.94], [1.13, 8.96, 40.31], [3.51, 10.69, 39.68], [-1.54, 9.33, 39.08], [-9.73, 8.15, 38.41], [-3.61, 7.92, 37.93], [0.59, 8.54, 37.37], [-8.7, 11.46, 36.96], [-1.42, 6.87, 36.18], [1.57, 11.49, 35.7], [-6.4, 10.33, 35.27], [0.81, 6.45, 34.32], [-8.97, 11.26, 34.29], [-1.94, 6.42, 33.58], [-7.15, 9.96, 32.5], [-5.76, 10.95, 48.75], [-1.64, 2.41, 47.21], [-3.98, 9.92, 46.67], [-4.34, 2.77, 46.18], [-2.06, 4.4, 45.27], [-8.21, 0.07, 44.9], [-2.55, 1.76, 44.18], [-4.31, 9.68, 43.51], [-4.74, 0.26, 43.27], [-2.57, 4.03, 42.46], [-7.33, 0.7, 42.22], [1.6, 11.64, 41.54], [-3.45, 10.29, 40.94], [-1.05, 11.99, 40.31], [-2.86, 1.59, 39.68], [-7.91, 0.24, 39.08], [1.01, 11.18, 38.41], [-5.99, 10.77, 38.07], [-1.58, 11.64, 37.38], [-1.89, 1.9, 37.01], [-3.8, 10.38, 36.21], [-4.5, 2.68, 35.74], [0.29, 1.68, 35.16], [-1.73, 9.28, 34.31], [-2.22, 1.63, 34.22], [-4.45, 10.08, 33.31], [-0.13, 1.23, 32.35]], "relaxed_positions_A": [[-6.3, 10.37, 7.25], [-6.23, 4.96, 7.41], [-4.76, 12.05, 8.1], [-4.67, 3.3, 8.25], [-8.28, 7.64, 8.3], [-6.08, 1.57, 9.24], [-6.87, 9.35, 9.34], [-6.87, 6.02, 9.46], [-8.44, 11.0, 10.16], [-8.4, 4.33, 10.34], [-4.49, 7.92, 12.24], [-4.44, 1.18, 12.52], [-6.0, 6.2, 13.09], [-6.0, 2.86, 13.3], [-6.81, 10.65, 13.35], [-4.6, 4.59, 14.31], [-8.21, 8.92, 14.36], [-8.1, 0.13, 14.58], [-6.64, 7.25, 15.14], [-6.59, 1.86, 15.42], [-6.44, 10.26, 17.23], [-6.39, 4.88, 17.51], [-4.93, 11.99, 18.08], [-4.82, 3.2, 18.29], [-8.43, 7.53, 18.34], [-6.22, 1.47, 19.3], [-7.02, 9.26, 19.35], [-7.03, 5.93, 19.57], [-8.59, 10.94, 20.13], [-8.54, 4.2, 20.41], [-4.49, 7.92, 22.22], [-4.44, 1.18, 22.5], [-6.0, 6.2, 23.07], [-6.0, 2.86, 23.29], [-6.81, 10.65, 23.33], [-4.6, 4.59, 24.29], [-8.21, 8.92, 24.34], [-8.1, 0.13, 24.56], [-6.64, 7.25, 25.12], [-6.59, 1.86, 25.4], [-6.12, 10.56, 27.3], [-6.69, 4.84, 27.31], [-8.92, -0.04, 28.56], [-4.97, 3.26, 27.87], [-8.37, 7.67, 28.23], [-6.08, 1.6, 29.3], [-6.98, 9.38, 29.23], [-6.89, 6.03, 29.38], [-8.56, 11.07, 29.92], [-8.34, 4.45, 30.58], [-1.99, 10.37, 7.25], [-1.93, 4.96, 7.41], [-0.45, 12.05, 8.1], [-0.37, 3.3, 8.25], [-3.98, 7.64, 8.3], [-1.77, 1.57, 9.24], [-2.56, 9.35, 9.34], [-2.56, 6.02, 9.46], [-4.14, 11.0, 10.16], [-4.09, 4.33, 10.34], [-0.18, 7.92, 12.24], [-0.13, 1.18, 12.52], [-1.69, 6.2, 13.09], [-1.7, 2.86, 13.3], [-2.5, 10.65, 13.35], [-0.29, 4.59, 14.31], [-3.91, 8.92, 14.36], [-3.79, 0.13, 14.58], [-2.34, 7.25, 15.14], [-2.28, 1.86, 15.42], [-2.13, 10.26, 17.23], [-2.08, 4.88, 17.51], [-0.63, 11.99, 18.08], [-0.51, 3.2, 18.29], [-4.12, 7.53, 18.34], [-1.91, 1.47, 19.3], [-2.72, 9.26, 19.35], [-2.72, 5.93, 19.57], [-4.29, 10.94, 20.13], [-4.23, 4.2, 20.41], [-0.18, 7.92, 22.22], [-0.13, 1.18, 22.5], [-1.69, 6.2, 23.07], [-1.7, 2.86, 23.29], [-2.5, 10.65, 23.33], [-0.29, 4.59, 24.29], [-3.91, 8.92, 24.34], [-3.79, 0.13, 24.56], [-2.34, 7.25, 25.12], [-2.28, 1.86, 25.4], [-2.11, 10.34, 27.44], [-1.75, 4.96, 27.47], [-0.54, 12.05, 28.17], [-0.33, 3.31, 28.51], [-3.98, 7.68, 28.3], [-1.93, 1.62, 29.22], [-2.5, 9.21, 29.53], [-2.71, 5.95, 29.44], [-3.86, 10.84, 30.71], [-4.38, 4.28, 29.94], [2.31, 10.37, 7.25], [-10.54, 4.96, 7.41], [3.85, 12.05, 8.1], [-8.98, 3.3, 8.25], [0.33, 7.64, 8.3], [-10.39, 1.57, 9.24], [1.75, 9.35, 9.34], [1.75, 6.02, 9.46], [0.17, 11.0, 10.16], [0.22, 4.33, 10.34], [-8.8, 7.92, 12.24], [-8.74, 1.18, 12.52], [-10.3, 6.2, 13.09], [-10.31, 2.86, 13.3], [1.81, 10.65, 13.35], [-8.91, 4.59, 14.31], [0.4, 8.92, 14.36], [-12.4, 0.13, 14.58], [1.97, 7.25, 15.14], [-10.89, 1.86, 15.42], [2.17, 10.26, 17.23], [-10.69, 4.88, 17.51], [3.68, 11.99, 18.08], [-9.12, 3.2, 18.29], [0.18, 7.53, 18.34], [-10.53, 1.47, 19.3], [1.59, 9.26, 19.35], [1.58, 5.93, 19.57], [0.02, 10.94, 20.13], [0.07, 4.2, 20.41], [-8.8, 7.92, 22.22], [-8.74, 1.18, 22.5], [-10.3, 6.2, 23.07], [-10.31, 2.86, 23.29], [1.81, 10.65, 23.33], [-8.91, 4.59, 24.29], [0.4, 8.92, 24.34], [-12.4, 0.13, 24.56], [1.97, 7.25, 25.12], [-10.89, 1.86, 25.4], [2.16, 10.4, 27.2], [-10.56, 4.85, 27.67], [-0.54, 0.06, 27.91], [-9.0, 3.21, 28.63], [0.36, 7.63, 28.37], [-10.35, 1.51, 29.79], [1.73, 9.4, 29.35], [1.79, 6.09, 29.63], [0.15, 11.03, 30.24], [0.16, 4.54, 30.62], [-12.09, 1.85, 48.77], [-3.78, 5.44, 47.24], [-10.32, 0.83, 46.69], [-6.48, 5.8, 46.21], [-4.2, 7.43, 45.29], [-10.35, 3.1, 44.92], [-4.69, 4.79, 44.2], [-10.64, 0.58, 43.53], [-6.88, 3.28, 43.3], [-4.71, 7.06, 42.48], [-9.46, 3.72, 42.24], [-4.73, 2.54, 41.56], [-9.78, 1.19, 40.97], [-7.39, 2.9, 40.34], [-5.0, 4.62, 39.71], [-10.05, 3.26, 39.11], [-5.32, 2.08, 38.43], [-12.15, 1.81, 38.04], [-7.94, 2.47, 37.4], [-4.25, 5.37, 36.98], [-9.95, 0.79, 36.28], [-6.91, 5.49, 35.75], [-2.06, 4.27, 35.35], [-7.82, 0.32, 34.36], [-4.6, 5.19, 34.26], [-10.54, 0.32, 33.58], [-2.75, 3.83, 32.57], [-1.35, 4.88, 48.77], [-5.96, 8.47, 47.24], [0.42, 3.86, 46.69], [-8.66, 8.83, 46.21], [-6.38, 10.46, 45.29], [0.39, 6.13, 44.92], [-6.87, 7.82, 44.2], [0.09, 3.61, 43.53], [-9.06, 6.31, 43.3], [-6.89, 10.09, 42.48], [1.28, 6.75, 42.24], [-6.91, 5.57, 41.56], [0.95, 4.22, 40.97], [-9.57, 5.93, 40.34], [-7.18, 7.65, 39.71], [0.69, 6.3, 39.11], [-7.5, 5.11, 38.43], [-1.59, 4.71, 38.17], [-10.12, 5.54, 37.41], [-6.19, 8.03, 37.0], [0.56, 4.26, 36.31], [-8.82, 8.72, 35.76], [-4.03, 7.69, 35.16], [-10.25, 3.16, 34.36], [-6.51, 7.71, 34.2], [-0.08, 3.86, 33.51], [-4.46, 7.25, 32.26], [-3.53, 7.91, 48.77], [-8.14, 11.5, 47.24], [-1.76, 6.89, 46.69], [2.08, 11.86, 46.21], [0.16, 1.37, 45.29], [-1.79, 9.16, 44.92], [-9.05, 10.85, 44.2], [-2.09, 6.65, 43.53], [1.68, 9.34, 43.3], [-0.35, 1.0, 42.48], [-0.9, 9.78, 42.24], [-9.09, 8.6, 41.56], [-1.23, 7.25, 40.97], [1.17, 8.96, 40.34], [3.56, 10.68, 39.71], [-1.49, 9.33, 39.11], [-9.68, 8.14, 38.43], [-3.57, 7.89, 38.0], [0.61, 8.53, 37.4], [-8.61, 11.41, 37.01], [-1.4, 6.86, 36.26], [1.64, 11.52, 35.76], [-6.39, 10.33, 35.31], [0.77, 6.41, 34.36], [-8.97, 11.25, 34.28], [-1.96, 6.38, 33.61], [-7.2, 9.88, 32.5], [-5.71, 10.95, 48.77], [-1.6, 2.41, 47.24], [-3.94, 9.92, 46.69], [-4.3, 2.77, 46.21], [-2.02, 4.4, 45.29], [-8.17, 0.07, 44.92], [-2.51, 1.76, 44.2], [-4.27, 9.68, 43.53], [-4.7, 0.25, 43.3], [-2.53, 4.03, 42.48], [-7.28, 0.69, 42.24], [1.65, 11.63, 41.56], [-3.41, 10.28, 40.97], [-1.01, 11.99, 40.34], [-2.82, 1.59, 39.71], [-7.87, 0.23, 39.11], [1.06, 11.18, 38.43], [-5.94, 10.77, 38.16], [-1.56, 11.61, 37.41], [-1.85, 1.95, 37.03], [-3.8, 10.32, 36.31], [-4.48, 2.65, 35.75], [0.35, 1.6, 35.23], [-1.73, 9.25, 34.3], [-2.14, 1.64, 34.26], [-4.51, 9.98, 33.34], [-0.1, 1.2, 32.37]], "largest_force_eV_per_A": 0.067}, "run_times": ["structure search with the learned potential PET-MAD and D3 (258 atoms): 708 s on 16 vCPUs (AMD EPYC).", "r²SCAN+rVV10 potentials and edges of a bulk crystal in our DFT code (20 atoms): 7 s on 16 vCPUs (AMD EPYC).", "HSE06 band edges of a bulk crystal in our DFT code (20 atoms): 35 s on 16 vCPUs (AMD EPYC).", "r²SCAN+rVV10 relaxation of a slab in our DFT code (258 atoms): 1,589 s on 60 vCPUs (AMD EPYC).", "r²SCAN+rVV10 single point of a slab in our DFT code (258 atoms): 552 s on 60 vCPUs (AMD EPYC).", "r²SCAN+rVV10 relaxation of a slab in our DFT code, 2 runs (108 to 150 atoms): 328 to 397 s each on 16 vCPUs (AMD EPYC, Intel Xeon).", "r²SCAN+rVV10 single point of a slab in our DFT code, 2 runs (108 to 150 atoms): 183 to 365 s each on 16 vCPUs (Intel Xeon).", "r²SCAN+rVV10 relaxation of a slab in our DFT code, with no result as it stopped with an error, 2 runs: 326 to 388 s each on 16 vCPUs (Intel Xeon)."]}